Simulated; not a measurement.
{"material": "amorphous Si₆₉Y₃₁ oxynitride with 30% N", "family": "silicate, aluminate and oxynitride glasses", "design": {"Al": 0, "Mg": 0, "Sr": 0, "La": 0, "Y": 31, "Sc": 0, "Ta": 0, "Ti": 0, "nitrogen": 30}, "nominal_atomic_percent": {"Si": 26.49, "Y": 11.9, "O": 43.12, "N": 18.48}, "method": "One small cell of this glass, which a learned potential quenched from the melt. r²SCAN in the DFT code relaxed the atoms without spin, in a cell whose volume the potential had set, and HSE06 was run on the result. A gap lies between a cell's highest filled and lowest empty levels at Γ, so tail and defect states count. The formation energy is from the elements' crystals and O₂ and N₂ molecules, with no correction. The quench is many orders of magnitude faster than any real melt's, and the glass has no hydrogen or pores, so a deposited film may be denser or lighter. This composition may crystallise, unmix or lose nitrogen when it is really melted.", "check_against_measurements": "None of these values has been checked against measurements.", "atoms_in_the_cell": {"N": 15, "O": 35, "Si": 22, "Y": 9}, "shows_crystalline_order": false, "formation_energy_ev_per_atom": -2.56, "r2scan_gap_ev": 4.217, "hse06_gap_ev": 5.122, "relaxation": {"converged": true, "steps": 7, "energy_change_ev": -0.112, "largest_force_left_ev_per_angstrom": 0.034}, "structure_from_the_learned_potential": {"cubic_cell_side_angstrom": 10.187, "positions_angstrom": {"N": [[1.66, 6.598, 6.427], [6.686, 1.476, 8.862], [8.254, 2.202, 1.128], [1.269, 5.784, 9.231], [4.163, 8.815, 2.637], [0.351, 1.791, 2.421], [0.074, 0.782, 9.986], [5.992, 2.205, 5.907], [1.712, 5.472, 1.794], [6.661, 8.284, 2.229], [0.866, 2.679, 4.65], [5.767, 0.59, 0.917], [0.612, 4.12, 6.932], [7.268, 7.517, 5.376], [9.432, 8.874, 1.837]], "O": [[7.471, 8.293, 9.821], [0.44, 1.35, 7.102], [6.387, 6.977, 7.839], [9.344, 9.221, 4.638], [8.272, 1.898, 4.298], [2.405, 9.32, 6.06], [1.422, 8.328, 3.468], [2.523, 0.614, 3.58], [1.942, 9.48, 1.306], [2.744, 2.304, 6.529], [8.536, 6.51, 0.857], [3.153, 5.202, 4.111], [5.663, 5.559, 5.504], [9.366, 4.122, 3.25], [7.453, 0.077, 5.992], [3.923, 1.142, 9.011], [8.717, 5.128, 5.638], [0.583, 8.417, 9.732], [0.06, 3.638, 0.379], [4.926, 6.878, 9.968], [4.415, 7.663, 6.126], [6.153, 3.491, 0.593], [8.959, 8.719, 7.288], [8.273, 2.853, 7.24], [4.456, 5.228, 1.868], [5.717, 3.862, 7.885], [2.712, 3.696, 0.055], [9.457, 6.846, 3.853], [7.161, 5.625, 3.317], [2.885, 8.242, 8.287], [5.388, 9.22, 8.748], [3.296, 4.86, 7.675], [8.616, 5.161, 8.319], [6.112, 0.471, 3.648], [2.926, 3.052, 2.796]], "Si": [[3.06, 4.694, 2.512], [5.675, 9.686, 2.346], [9.066, 4.319, 7.067], [8.039, 6.181, 4.543], [6.885, 1.209, 4.884], [1.746, 5.37, 7.626], [9.583, 2.578, 3.666], [9.972, 8.388, 3.407], [5.308, 0.497, 9.426], [0.382, 9.553, 0.681], [5.984, 7.802, 9.185], [2.797, 7.881, 6.658], [9.884, 2.066, 0.857], [6.771, 1.974, 0.474], [6.592, 2.59, 7.457], [1.408, 4.614, 0.316], [8.27, 8.858, 5.815], [5.868, 6.937, 6.296], [7.978, 8.007, 1.268], [1.794, 2.01, 3.312], [1.17, 2.589, 6.332], [2.597, 9.354, 2.858]], "Y": [[0.927, 5.376, 4.497], [4.36, 3.843, 6.015], [8.86, 0.645, 8.144], [5.193, 6.771, 3.288], [2.591, 7.457, 0.09], [4.571, 4.538, 9.66], [8.037, 4.515, 1.542], [2.362, 0.345, 7.796], [9.342, 7.054, 8.838]]}}, "structure_relaxed_by_dft": {"cubic_cell_side_angstrom": 10.187, "positions_angstrom": {"N": [[1.704, 6.564, 6.415], [6.711, 1.491, 8.881], [8.228, 2.219, 1.225], [1.269, 5.8, 9.26], [4.145, 8.822, 2.647], [0.362, 1.804, 2.408], [0.003, 0.8, 10.0], [6.004, 2.19, 5.929], [1.666, 5.399, 1.893], [6.652, 8.296, 2.259], [0.857, 2.712, 4.625], [5.772, 0.585, 0.913], [0.614, 4.108, 6.954], [7.289, 7.512, 5.381], [9.438, 8.86, 1.818]], "O": [[7.471, 8.327, 9.841], [0.455, 1.332, 7.052], [6.4, 6.999, 7.844], [9.36, 9.209, 4.63], [8.278, 1.875, 4.307], [2.447, 9.279, 6.013], [1.416, 8.318, 3.468], [2.5, 0.607, 3.604], [1.919, 9.512, 1.315], [2.737, 2.321, 6.475], [8.522, 6.526, 0.857], [3.167, 5.148, 4.148], [5.713, 5.538, 5.524], [9.332, 4.115, 3.234], [7.454, 0.052, 5.985], [3.94, 1.157, 8.991], [8.729, 5.11, 5.609], [0.601, 8.481, 9.685], [0.018, 3.652, 0.371], [4.926, 6.895, 9.969], [4.436, 7.623, 6.092], [6.131, 3.476, 0.603], [8.974, 8.718, 7.284], [8.281, 2.87, 7.253], [4.428, 5.242, 1.888], [5.715, 3.857, 7.895], [2.691, 3.709, 0.104], [9.442, 6.837, 3.832], [7.137, 5.636, 3.324], [2.921, 8.227, 8.253], [5.375, 9.23, 8.736], [3.292, 4.824, 7.713], [8.606, 5.213, 8.262], [6.102, 0.479, 3.647], [2.969, 3.014, 2.796]], "Si": [[3.061, 4.656, 2.545], [5.654, 9.695, 2.351], [9.073, 4.33, 7.053], [8.034, 6.17, 4.544], [6.882, 1.194, 4.889], [1.753, 5.36, 7.639], [9.57, 2.574, 3.639], [9.968, 8.375, 3.388], [5.319, 0.511, 9.414], [0.373, 9.577, 0.67], [5.987, 7.82, 9.184], [2.827, 7.855, 6.636], [9.846, 2.087, 0.872], [6.778, 1.977, 0.498], [6.601, 2.595, 7.469], [1.386, 4.617, 0.367], [8.292, 8.853, 5.808], [5.897, 6.924, 6.302], [7.956, 8.015, 1.281], [1.8, 2.017, 3.304], [1.162, 2.597, 6.3], [2.582, 9.366, 2.864]], "Y": [[0.936, 5.371, 4.45], [4.36, 3.847, 6.01], [8.898, 0.644, 8.111], [5.167, 6.766, 3.31], [2.597, 7.513, 0.037], [4.55, 4.525, 9.68], [8.0, 4.516, 1.555], [2.433, 0.365, 7.701], [9.352, 7.055, 8.883]]}}, "run_times": ["a learned potential's quench at 7 K/ps in LAMMPS, 4 melts to a run, 4 runs (401 atoms): 4,231 to 4,460 s each on 4 vCPUs (AMD EPYC).", "a learned potential's quench of 6 small cells in LAMMPS (81 atoms): 267 s on 4 vCPUs (AMD EPYC).", "r²SCAN relaxation, 6 runs (78 to 81 atoms): 23 to 100 s each on 16 vCPUs (AMD EPYC, Intel Xeon).", "r²SCAN single point, 6 runs (78 to 81 atoms): 8 to 28 s each on 16 vCPUs (AMD EPYC, Intel Xeon).", "HSE06 single point, 6 runs (78 to 81 atoms): 14 to 50 s each on 16 vCPUs (AMD EPYC, Intel Xeon)."]}